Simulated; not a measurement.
{"series": "Ordered monolayers: R = dodecyl; bare Rh(111); 5.36 molecules per nm²", "what_changes": "the head", "about": "These values are gathered from the members' own records, and the series may have further members that aren't given here. A pair of members is compared in the methods that have both. The methods disagree on it if two put it in opposite orders, each by more than any stated margin, and it's otherwise too close to tell if one is within that margin. Signs are counted likewise. A percentage is null where the mean size is within the margin. Agreement between methods doesn't show that they're right.", "quantities": [{"quantity": "the energy of the equation, per molecule, in eV", "methods_and_checks": ["Plane-wave PAW DFT in VASP 6.6.1, at 0 K with no vibrations. rev-vdW-DF2 relaxed the structures, and r²SCAN+rVV10, optB88-vdW and BEEF-vdW are single points on those. These calculations missed our marks against measured monolayers, as their changes of work function are off by 69 to 87%, mostly too negative, and their energies are unchecked. A second, harder search of 55 random layers found a packing over 0.1 eV lower for 3 of them, by up to 0.3 eV (16%). It moved their changes of work function, which depend strongly on the packing, by about 0.14 eV (12%) on average, and by up to 1.6 eV."], "members": [{"member": "R–C≡CH → RCC* + ½ H₂", "rev-vdW-DF2": -2.83, "r²SCAN+rVV10": -3.02, "optB88-vdW": -3.09, "BEEF-vdW": -2.25}, {"member": "R–NH₂ → RNH₂*", "rev-vdW-DF2": -1.85, "r²SCAN+rVV10": -1.97, "optB88-vdW": -2.25, "BEEF-vdW": -1.4}, {"member": "R–OH → RO* + ½ H₂", "rev-vdW-DF2": -1.13, "r²SCAN+rVV10": -1.23, "optB88-vdW": -1.58, "BEEF-vdW": -0.72}, {"member": "R–SH → RS* + ½ H₂", "rev-vdW-DF2": -2.75, "r²SCAN+rVV10": -2.91, "optB88-vdW": -3.09, "BEEF-vdW": -2.3}], "agreement": {"margin": 0.1, "all methods": {"on_each_member's_sign": {"agree": 4, "disagree": 0}, "on_each_pair's_order": {"agree": 5, "disagree": 0, "too_close_to_tell": 1}}, "r²SCAN+rVV10 against rev-vdW-DF2": {"on_each_member's_sign": {"agree": 4, "disagree": 0}, "on_each_pair's_order": {"agree": 5, "disagree": 0, "too_close_to_tell": 1}, "mean_difference": -0.143, "mean_absolute_difference_as_percent_of_the_mean_size": 6.7, "mean_absolute_difference_in_changes_between_members_as_percent_of_their_mean_size": 5.2}, "optB88-vdW against rev-vdW-DF2": {"on_each_member's_sign": {"agree": 4, "disagree": 0}, "on_each_pair's_order": {"agree": 5, "disagree": 0, "too_close_to_tell": 1}, "mean_difference": -0.362, "mean_absolute_difference_as_percent_of_the_mean_size": 16.9, "mean_absolute_difference_in_changes_between_members_as_percent_of_their_mean_size": 10.5}, "BEEF-vdW against rev-vdW-DF2": {"on_each_member's_sign": {"agree": 4, "disagree": 0}, "on_each_pair's_order": {"agree": 5, "disagree": 0, "too_close_to_tell": 1}, "mean_difference": 0.473, "mean_absolute_difference_as_percent_of_the_mean_size": 22.1, "mean_absolute_difference_in_changes_between_members_as_percent_of_their_mean_size": 8.5}}}, {"quantity": "the change of work function, in eV", "methods_and_checks": ["Plane-wave PAW DFT in VASP 6.6.1, at 0 K with no vibrations. rev-vdW-DF2 relaxed the structures, and r²SCAN+rVV10, optB88-vdW and BEEF-vdW are single points on those. These calculations missed our marks against measured monolayers, as their changes of work function are off by 69 to 87%, mostly too negative, and their energies are unchecked. A second, harder search of 55 random layers found a packing over 0.1 eV lower for 3 of them, by up to 0.3 eV (16%). It moved their changes of work function, which depend strongly on the packing, by about 0.14 eV (12%) on average, and by up to 1.6 eV."], "members": [{"member": "R–C≡CH → RCC* + ½ H₂", "rev-vdW-DF2": -1.53, "r²SCAN+rVV10": -1.46, "optB88-vdW": -1.48, "BEEF-vdW": -1.33}, {"member": "R–NH₂ → RNH₂*", "rev-vdW-DF2": -3.38, "r²SCAN+rVV10": -3.41, "optB88-vdW": -3.36, "BEEF-vdW": -3.29}, {"member": "R–OH → RO* + ½ H₂", "rev-vdW-DF2": -1.67, "r²SCAN+rVV10": -1.58, "optB88-vdW": -1.62, "BEEF-vdW": -1.46}, {"member": "R–SH → RS* + ½ H₂", "rev-vdW-DF2": -2.02, "r²SCAN+rVV10": -1.97, "optB88-vdW": -1.96, "BEEF-vdW": -1.81}], "agreement": {"margin": 0.3, "all methods": {"on_each_member's_sign": {"agree": 4, "disagree": 0}, "on_each_pair's_order": {"agree": 5, "disagree": 0, "too_close_to_tell": 1}}, "r²SCAN+rVV10 against rev-vdW-DF2": {"on_each_member's_sign": {"agree": 4, "disagree": 0}, "on_each_pair's_order": {"agree": 5, "disagree": 0, "too_close_to_tell": 1}, "mean_difference": 0.045, "mean_absolute_difference_as_percent_of_the_mean_size": 2.8, "mean_absolute_difference_in_changes_between_members_as_percent_of_their_mean_size": 6.4}, "optB88-vdW against rev-vdW-DF2": {"on_each_member's_sign": {"agree": 4, "disagree": 0}, "on_each_pair's_order": {"agree": 5, "disagree": 0, "too_close_to_tell": 1}, "mean_difference": 0.045, "mean_absolute_difference_as_percent_of_the_mean_size": 2.1, "mean_absolute_difference_in_changes_between_members_as_percent_of_their_mean_size": 2.0}, "BEEF-vdW against rev-vdW-DF2": {"on_each_member's_sign": {"agree": 4, "disagree": 0}, "on_each_pair's_order": {"agree": 5, "disagree": 0, "too_close_to_tell": 1}, "mean_difference": 0.177, "mean_absolute_difference_as_percent_of_the_mean_size": 8.3, "mean_absolute_difference_in_changes_between_members_as_percent_of_their_mean_size": 6.3}}}]}